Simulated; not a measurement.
{"material": "P-3m1 Sc₂C(01-11) on C2/c Y₂SiO₅(10-1)", "family": "metals on semiconductors and insulators", "design": {"substrate": "Y2SiO5", "film": "Sc2C", "fit": 1}, "method": "One abrupt interface between two stoichiometric slabs in vacuum, at 0 K, with the film strained to the substrate. Indices are on the axes of each space group's standard setting. Each crystal was relaxed beforehand in r²SCAN+rVV10 in VASP. The learned potential PET-MAD ranked its faces and endings, and with D3 chose the arrangement, and but for magnetic metals and some other magnets set the film's thinning and inner displacements and each slab's far face, which DFT holds as they are. r²SCAN+rVV10 in our DFT code (PAW, 480 eV, dipole correction) relaxed up to 6 Å on each side of the interface, and the same atoms of each slab alone, for up to three pairs of endings. The values are those of the pair with the highest work of separation less the cost of its two cuts, which is the potential's less what the bare slabs gain in DFT. Band edges are those of the unstrained bulk crystals in HSE06, plus any spin–orbit shift from r²SCAN in VASP, lined up by the atoms' potentials in each slab's middle, and followed to the interface along any field there.", "check_against_measurements": {"summary": "The barriers were compared with published measurements on 249 pairs, whatever face was measured and with a pair's two barriers related by its measured gap, and were 0.45 eV off for electrons and 0.53 for holes (root mean square), with the largest misses on wide gaps. Their differences between two substrates under one metal beat predicting none, though for electrons only narrowly without the gaps of over 5 eV, but those between two metals on one substrate didn't: they were 0.44 eV off against 0.38, though 70% of those measured at 0.2 eV or more had the right sign. The works were compared with those of 62 pairs, mostly from liquid drops on ceramics or glass and then raised by 28% (the median by which the solid metals' calculated surface energies exceed their liquids' measured surface tensions), and were 0.76 J/m² too high on average, most of all on nitrides, SiC and diamond, and their differences were worse than predicting none (1.04 against 0.54 J/m²). The dipole is unchecked. Where two metals' barriers were calculated to differ by 0.65 eV or more, the measured difference was typically a third of that, so a ranking of metals is the calculation's, and may not hold in real contacts. The 25 electron barriers that were calculated at 0.6 eV or less, with 1.5 eV or more for holes, were 0.5 eV too low on average. About a fifth of the library was added after this comparison: most of its magnets, ordered alloys and semimetals, every crystal of over 24 atoms, and those with Pr, Nd or a noble gas. Eleven electron barriers with those metals, seven of them Cr's, were then 0.77 eV off, or 0.43 without Cr on BN, which was 2.2 eV too low. Three more were stopped unfinished.", "properties": {"electron barrier": {"bar": "missed, with an error in a change of substrate of 0.63 eV, against a bar of 0.40 and 1.31 for predicting no change", "least_change_taken_as_resolved": "0.65 eV"}, "hole barrier": {"bar": "missed, with an error in a change of substrate of 0.80 eV, against a bar of 0.40 and 1.71 for predicting no change", "least_change_taken_as_resolved": "0.8 eV"}}, "failed": {"a barrier's change between two metals on one substrate": "an error of 0.44 eV, against a bar of 0.40 and 0.38 for predicting no change", "work of separation": "an error in a change of 1.04 J/m², against a bar of 0.45 and 0.54 for predicting no change"}}, "known_limit": "Against measurements of liquid metals on crystals with a gap, this method's works of separation did worse than predicting no change. They are those of ideal, clean faces, and can be many times the measured ones, above all on diamond, SiC and nitrides. Our DFT code often warns that a k-mesh, which is shifted off Γ, lacks the crystal's symmetry. For 107 bulk crystals with that warning, the HSE06 gaps were within 0.1 eV of VASP's. Its effect on the slabs is untested.", "warnings": ["Only those faces of Y₂SiO₅ that have small cells were tried, so it may have one of lower energy.", "Nothing tests how far the two crystals would react in time, or whether this interface could be grown. Other faces, endings or oxygen contents can give very different values."], "caution": "Some of these results are doubtful; see the notes after them.", "substrate": {"formula": "Y2SiO5", "space_group": "C2/c", "lattice_lengths_A": [14.412, 6.704, 10.377], "face": "(10-1)", "cells_in_the_ending": 1, "outer_planes_before_relaxing": "O₄, Y₂ at 0.4 Å, Si₂O₂ at 1.0 Å, Y₂O₂ at 1.7 Å", "on_the_relaxed_bare_face": "each element's outermost atom lies at a depth of 0.0 Å for O, 0.7 Å for Y and 0.8 Å for Si", "hse06_gap_eV": 6.56, "r2scan_rvv10_gap_without_spin_orbit_coupling_eV": 5.42, "spin_orbit_coupling_included": true, "bare_ionisation_energy_eV": 8.19, "bare_electron_affinity_eV": 1.63}, "film": {"formula": "Sc2C", "space_group": "P-3m1", "lattice_lengths_A": [3.322, 3.322, 5.645], "face": "(01-11)", "cells_in_the_ending": 1, "outer_planes_before_relaxing": "ScC, Sc at 0.6 Å, ScC at 2.7 Å", "on_the_relaxed_bare_face": "each element's outermost atom lies at a depth of 0.0 Å for Sc and 0.3 Å for C", "note": "The lattice lengths are the unstrained crystal's, and the bare levels the strained film's.", "bare_work_function_eV": 3.18}, "fit": "4 cells of Sc₂C(01-11) on 1 of Y₂SiO₅(10-1), with [2-1-10] along [010], in 83.7 Å² and 188 atoms; the film is strained by +0.9% and −1.5% in the plane and +0.5% along its normal", "values": {"electron_barrier_eV": 1.32, "hole_barrier_eV": 5.24, "work_of_separation_J_per_m2": 1.58, "shortest_distance_across_A": 2.07, "interface_dipole_eV": 0.23}, "standard_errors": {"work_of_separation_J_per_m2": 0.06, "electron_barrier_eV": 0.01, "hole_barrier_eV": 0.01, "interface_dipole_eV": 0.51, "shortest_distance_across_A": 0.01}, "definitions": {"electron_barrier_eV": "The substrate's conduction edge less the Fermi level.", "hole_barrier_eV": "The Fermi level less the substrate's valence edge.", "work_of_separation_J_per_m2": "The energy to part the interface into two relaxed slabs, with the film still strained.", "shortest_distance_across_A": "The shortest distance between an atom of the substrate and one of the film.", "interface_dipole_eV": "How far joining raises the film's levels against the substrate's, from where a common vacuum level puts them.", "standard_errors": "Rough allowances for tied endings, a field in a slab, charge in r²SCAN's bands or a semimetal's gap on the k-mesh. They aren't statistical, and leave out the method's own error."}, "search": ["the learned potential PET-MAD, with D3's dispersion, relaxed 32 placings of 2 pairs of endings, and has a work of separation of 1.80 J/m² for this one", "Y₂SiO₅ ends, before relaxing and in one cell of its face, in O₄, Y₂ at 0.4 Å, Si₂O₂ at 1.0 Å, Y₂O₂ at 1.7 Å", "Sc₂C ends, before relaxing and in one cell of its face, in ScC, Sc at 0.6 Å, ScC at 2.7 Å"], "other_endings": ["in the same DFT with Y₂SiO₅ ending in O₂, Y₂O₂ at 0.4 Å, Si₂O₂ at 1.2 Å, Y₂O₂ at 1.8 Å, which ranks 0.00 J/m² behind: electron barrier 1.31 eV, hole barrier 5.25 eV, dipole +1.26 eV and work of separation 1.70 J/m², with a bare ionisation energy of 7.18 eV for Y₂SiO₅ and Sc–O nearest across (its joined cell's furthest atom, of Y, moved 1.00 Å)", "another pair of endings ties with the first, in this ranking or in the potential's alone, so its values could have come first"], "bonding": "shortest distance across 2.07 Å (Sc–O, the film's atom first); contacts within 1.17 times their covalent radii and 0.7 Å of both atoms' shortest: Sc–O 11.9 per nm² at 2.07–2.70 Å, C–Y 2.4 per nm² at 2.46 Å", "structure": {"cell_A": [[6.704, 0.0, 0.0], [0.0, 12.488, 0.0], [0.0, 0.0, 44.8]], "symbols": "O O O O Y Y O O Si Si Y Y O O O O O O O O Y Y Si Si O O Y Y O O O O O O O O Y Y O O Si Si Y Y O O O O O O O O Y Y Si Si O O Y Y O O O O O O O O Y Y O O Si Si Y Y O O O O O O O O Y Y Si Si O O Y Y O O O O O O O O Y Y O O Si Si Y Y O O O O O O O O Y Y Si Si O O Y Y O O O O Sc C Sc Sc C Sc Sc C Sc Sc C Sc Sc C Sc Sc C Sc Sc C Sc Sc C Sc Sc C Sc Sc C Sc Sc C Sc Sc C Sc Sc C Sc Sc C Sc Sc C Sc Sc C Sc Sc C Sc Sc C Sc Sc C Sc Sc C Sc", "substrate_atoms": 128, "positions_from_the_learned_potential_A": [[1.58, 6.9, 6.73], [1.78, 0.65, 6.73], [0.39, 9.42, 6.57], [2.98, 3.18, 6.59], [1.71, 4.81, 7.29], [1.65, 11.05, 7.29], [3.74, 10.59, 7.52], [6.33, 4.35, 7.52], [0.77, 8.1, 7.43], [2.59, 1.86, 7.44], [5.97, 2.32, 8.24], [4.08, 8.55, 8.24], [1.82, 8.75, 8.56], [1.52, 2.51, 8.56], [3.91, 1.32, 8.28], [6.14, 7.56, 8.26], [6.33, 0.09, 8.92], [3.73, 6.33, 8.92], [1.38, 5.3, 9.5], [1.97, 11.54, 9.5], [4.23, 11.78, 9.33], [5.83, 5.54, 9.33], [2.75, 5.92, 10.16], [0.6, 12.17, 10.16], [5.97, 3.35, 10.12], [4.09, 9.59, 10.12], [1.71, 9.34, 10.69], [1.65, 3.1, 10.7], [3.37, 4.61, 10.9], [6.68, 10.86, 10.89], [2.44, 7.16, 11.13], [0.92, 0.92, 11.13], [4.31, 12.09, 11.65], [5.74, 5.85, 11.65], [3.34, 2.12, 11.94], [0.01, 8.36, 11.94], [4.99, 9.9, 12.13], [5.06, 3.65, 12.13], [0.65, 3.32, 12.61], [2.7, 9.57, 12.61], [3.96, 0.81, 12.68], [6.09, 7.05, 12.68], [2.5, 7.41, 13.35], [0.85, 1.17, 13.35], [5.29, 1.43, 13.42], [4.77, 7.67, 13.42], [0.44, 6.56, 13.82], [2.91, 0.32, 13.82], [2.91, 5.28, 14.02], [0.44, 11.52, 14.02], [4.77, 10.41, 14.43], [5.29, 4.16, 14.43], [0.85, 4.43, 14.5], [2.5, 10.67, 14.5], [6.09, 11.03, 15.17], [3.96, 4.79, 15.17], [2.7, 8.52, 15.24], [0.65, 2.27, 15.24], [5.06, 1.94, 15.72], [4.99, 8.19, 15.72], [0.01, 9.72, 15.91], [3.34, 3.47, 15.91], [5.72, 12.25, 16.16], [4.33, 6.0, 16.16], [0.98, 4.72, 16.75], [2.37, 10.96, 16.75], [6.7, 7.25, 17.0], [3.36, 1.0, 17.0], [1.64, 2.53, 17.19], [1.71, 8.78, 17.19], [4.0, 8.45, 17.67], [6.06, 2.2, 17.67], [0.61, 5.93, 17.74], [2.74, 12.18, 17.74], [5.86, 0.05, 18.42], [4.2, 6.29, 18.42], [1.94, 6.56, 18.49], [1.41, 0.31, 18.49], [3.79, 11.69, 18.89], [6.27, 5.44, 18.89], [6.27, 10.4, 19.09], [3.79, 4.16, 19.09], [1.41, 3.05, 19.49], [1.94, 9.29, 19.49], [4.2, 9.55, 19.57], [5.86, 3.31, 19.57], [2.74, 3.67, 20.24], [0.61, 9.91, 20.24], [6.06, 1.16, 20.31], [4.0, 7.4, 20.31], [1.71, 7.07, 20.79], [1.64, 0.82, 20.79], [3.35, 2.37, 21.04], [0.0, 8.62, 21.03], [2.38, 4.87, 21.28], [0.98, 11.11, 21.28], [4.21, 9.68, 21.84], [5.85, 3.43, 21.84], [3.39, 12.29, 21.87], [6.66, 6.04, 21.87], [5.01, 7.56, 22.19], [5.06, 1.32, 22.2], [0.69, 1.17, 22.88], [2.66, 7.41, 22.87], [3.97, 11.01, 22.67], [6.09, 4.77, 22.67], [2.45, 5.28, 23.54], [0.9, 11.52, 23.54], [5.4, 11.51, 23.3], [4.66, 5.26, 23.3], [0.38, 4.51, 23.95], [2.98, 10.76, 23.96], [2.75, 3.31, 24.9], [0.61, 9.55, 24.86], [5.69, 7.49, 24.46], [4.36, 1.25, 24.48], [0.66, 2.36, 24.8], [2.71, 8.61, 24.79], [6.06, 8.7, 25.47], [4.01, 2.46, 25.48], [3.04, 6.44, 25.4], [0.3, 0.2, 25.4], [4.89, 11.77, 25.53], [5.15, 5.52, 25.53], [6.43, 8.16, 26.97], [3.7, 1.95, 27.01], [4.65, 9.53, 25.62], [5.42, 3.29, 25.62], [4.18, 4.39, 38.23], [4.18, 12.02, 37.94], [5.86, 1.07, 37.73], [4.19, 11.91, 35.72], [5.86, 0.97, 35.49], [4.18, 2.48, 35.21], [5.86, 0.74, 33.24], [4.19, 2.26, 32.94], [5.86, 3.79, 32.63], [4.2, 2.04, 30.77], [5.86, 3.57, 30.34], [5.89, 11.31, 30.13], [5.89, 3.48, 28.03], [0.81, 5.01, 27.86], [4.06, 0.31, 28.24], [2.51, 10.64, 38.23], [2.5, 5.77, 37.94], [4.18, 7.31, 37.73], [2.51, 5.66, 35.72], [4.18, 7.21, 35.49], [2.51, 8.73, 35.21], [4.18, 6.98, 33.24], [2.51, 8.51, 32.94], [4.18, 10.03, 32.63], [2.51, 8.26, 30.63], [4.18, 9.82, 30.34], [4.16, 5.06, 30.13], [4.14, 9.72, 28.04], [5.75, 11.35, 27.85], [2.54, 6.37, 27.41], [0.83, 4.39, 38.23], [0.83, 12.02, 37.94], [2.51, 1.07, 37.73], [0.83, 11.91, 35.72], [2.51, 0.97, 35.49], [0.83, 2.48, 35.21], [2.51, 0.74, 33.24], [0.83, 2.26, 32.94], [2.51, 3.79, 32.63], [0.82, 2.01, 30.63], [2.52, 3.51, 30.32], [2.46, 11.3, 30.18], [2.45, 3.43, 28.08], [4.29, 5.11, 27.85], [0.8, 0.12, 27.41], [5.86, 10.64, 38.23], [5.86, 5.77, 37.94], [0.83, 7.31, 37.73], [5.86, 5.66, 35.72], [0.83, 7.21, 35.49], [5.86, 8.73, 35.21], [0.83, 6.98, 33.24], [5.86, 8.51, 32.94], [0.83, 10.03, 32.63], [5.85, 8.29, 30.76], [0.82, 9.76, 30.33], [0.87, 5.06, 30.17], [0.89, 9.67, 28.09], [2.53, 11.25, 27.86], [5.99, 6.56, 28.23]], "relaxed_positions_A": [[1.58, 6.9, 6.73], [1.78, 0.65, 6.73], [0.39, 9.42, 6.57], [2.98, 3.18, 6.59], [1.71, 4.81, 7.29], [1.65, 11.05, 7.29], [3.74, 10.59, 7.52], [6.33, 4.35, 7.52], [0.77, 8.1, 7.43], [2.59, 1.86, 7.44], [5.97, 2.32, 8.24], [4.08, 8.55, 8.24], [1.82, 8.75, 8.56], [1.52, 2.51, 8.56], [3.91, 1.32, 8.28], [6.14, 7.56, 8.26], [6.33, 0.09, 8.92], [3.73, 6.33, 8.92], [1.38, 5.3, 9.5], [1.97, 11.54, 9.5], [4.23, 11.78, 9.33], [5.83, 5.54, 9.33], [2.75, 5.92, 10.16], [0.6, 12.17, 10.16], [5.97, 3.35, 10.12], [4.09, 9.59, 10.12], [1.71, 9.34, 10.69], [1.65, 3.1, 10.7], [3.37, 4.61, 10.9], [6.68, 10.86, 10.89], [2.44, 7.16, 11.13], [0.92, 0.92, 11.13], [4.31, 12.09, 11.65], [5.74, 5.85, 11.65], [3.34, 2.12, 11.94], [0.01, 8.36, 11.94], [4.99, 9.9, 12.13], [5.06, 3.65, 12.13], [0.65, 3.32, 12.61], [2.7, 9.57, 12.61], [3.96, 0.81, 12.68], [6.09, 7.05, 12.68], [2.5, 7.41, 13.35], [0.85, 1.17, 13.35], [5.29, 1.43, 13.42], [4.77, 7.67, 13.42], [0.44, 6.56, 13.82], [2.91, 0.32, 13.82], [2.91, 5.28, 14.02], [0.44, 11.52, 14.02], [4.77, 10.41, 14.43], [5.29, 4.16, 14.43], [0.85, 4.43, 14.5], [2.5, 10.67, 14.5], [6.09, 11.03, 15.17], [3.96, 4.79, 15.17], [2.7, 8.52, 15.24], [0.65, 2.27, 15.24], [5.06, 1.94, 15.72], [4.99, 8.19, 15.72], [0.01, 9.72, 15.91], [3.34, 3.47, 15.91], [5.72, 12.25, 16.16], [4.33, 6.0, 16.16], [0.98, 4.72, 16.75], [2.37, 10.96, 16.75], [6.7, 7.25, 17.0], [3.36, 1.0, 17.0], [1.64, 2.53, 17.19], [1.71, 8.78, 17.19], [4.0, 8.45, 17.67], [6.06, 2.2, 17.67], [0.61, 5.93, 17.74], [2.74, 12.18, 17.74], [5.86, 0.05, 18.42], [4.2, 6.29, 18.42], [1.94, 6.56, 18.49], [1.41, 0.31, 18.49], [3.79, 11.69, 18.89], [6.27, 5.44, 18.89], [6.27, 10.4, 19.09], [3.79, 4.16, 19.09], [1.41, 3.05, 19.49], [1.94, 9.29, 19.49], [4.2, 9.55, 19.57], [5.86, 3.31, 19.57], [2.74, 3.67, 20.24], [0.61, 9.91, 20.24], [6.06, 1.16, 20.31], [4.0, 7.4, 20.31], [1.71, 7.07, 20.79], [1.64, 0.82, 20.79], [3.36, 2.37, 21.01], [-0.01, 8.61, 21.01], [2.38, 4.89, 21.25], [0.97, 11.13, 21.25], [4.21, 9.68, 21.8], [5.84, 3.44, 21.8], [3.42, 12.3, 21.8], [6.64, 6.05, 21.8], [4.99, 7.57, 22.23], [5.06, 1.32, 22.23], [0.7, 1.18, 22.83], [2.65, 7.42, 22.83], [3.96, 11.02, 22.64], [6.1, 4.78, 22.64], [2.48, 5.32, 23.57], [0.87, 11.57, 23.57], [5.38, 11.54, 23.26], [4.67, 5.29, 23.26], [0.41, 4.51, 23.89], [2.94, 10.76, 23.89], [2.81, 3.38, 24.9], [0.54, 9.62, 24.9], [5.83, 7.45, 24.45], [4.23, 1.2, 24.45], [0.73, 2.39, 24.82], [2.62, 8.64, 24.82], [6.01, 8.7, 25.45], [4.04, 2.46, 25.45], [3.08, 6.48, 25.37], [0.27, 0.24, 25.37], [4.84, 11.74, 25.53], [5.21, 5.49, 25.53], [6.22, 8.23, 27.01], [3.83, 1.99, 27.0], [4.59, 9.5, 25.5], [5.47, 3.26, 25.5], [4.19, 4.43, 38.18], [4.18, 12.06, 37.89], [5.86, 1.11, 37.68], [4.19, 11.95, 35.67], [5.86, 1.01, 35.44], [4.19, 2.52, 35.16], [5.86, 0.78, 33.19], [4.19, 2.3, 32.89], [5.86, 3.83, 32.58], [4.2, 2.08, 30.7], [5.86, 3.61, 30.27], [5.9, 11.34, 30.07], [5.88, 3.44, 28.0], [0.8, 5.03, 27.74], [4.07, 0.3, 28.19], [2.51, 10.68, 38.18], [2.51, 5.81, 37.89], [4.19, 7.35, 37.68], [2.51, 5.7, 35.67], [4.19, 7.25, 35.44], [2.51, 8.77, 35.16], [4.19, 7.02, 33.19], [2.51, 8.55, 32.89], [4.19, 10.07, 32.58], [2.52, 8.29, 30.57], [4.19, 9.85, 30.27], [4.16, 5.09, 30.07], [4.17, 9.68, 28.0], [5.77, 11.32, 27.77], [2.55, 6.38, 27.37], [0.83, 4.43, 38.18], [0.83, 12.06, 37.89], [2.51, 1.11, 37.68], [0.84, 11.95, 35.67], [2.51, 1.01, 35.44], [0.84, 2.52, 35.16], [2.51, 0.78, 33.19], [0.84, 2.3, 32.89], [2.51, 3.83, 32.58], [0.83, 2.04, 30.57], [2.51, 3.57, 30.26], [2.47, 11.32, 30.1], [2.46, 3.42, 28.0], [4.28, 5.08, 27.77], [0.8, 0.14, 27.37], [5.86, 10.68, 38.18], [5.86, 5.81, 37.89], [0.83, 7.35, 37.68], [5.87, 5.7, 35.67], [0.83, 7.25, 35.44], [5.86, 8.77, 35.16], [0.84, 7.02, 33.19], [5.86, 8.55, 32.89], [0.84, 10.07, 32.58], [5.86, 8.32, 30.7], [0.84, 9.81, 30.26], [0.88, 5.08, 30.1], [0.89, 9.66, 28.0], [2.55, 11.27, 27.74], [5.99, 6.54, 28.19]], "largest_force_eV_per_A": 0.073}, "notes_on_the_results": {"warnings": ["The joined cell has rearranged, moving an atom of O in Y₂SiO₅ by 1.5 Å, and another search could end elsewhere."]}, "run_times": ["structure search with the learned potential PET-MAD and D3 (188 atoms): 767 s on 16 vCPUs (AMD EPYC).", "r²SCAN+rVV10 potentials and edges of a bulk crystal in our DFT code (32 atoms): 22 s on 16 vCPUs (Intel Xeon).", "HSE06 band edges of a bulk crystal in our DFT code (32 atoms): 7 s on 60 vCPUs (AMD EPYC).", "r²SCAN+rVV10 relaxation of a slab in our DFT code, 5 runs (60 to 188 atoms): 79 to 1,087 s each on 16 vCPUs (AMD EPYC).", "r²SCAN+rVV10 single point of a slab in our DFT code, 2 runs (188 atoms): 309 to 328 s each on 60 vCPUs (Intel Xeon).", "r²SCAN+rVV10 single point of a slab in our DFT code, 3 runs (60 to 128 atoms): 92 to 227 s each on 16 vCPUs (AMD EPYC)."]}